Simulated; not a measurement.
{"formula": "RbPCl6", "space_group": "C2/c", "property": "effective masses", "method": {"name": "r²SCAN+rVV10 without spin–orbit coupling or phonons, as the bare bands' conductivity masses, averaged over each edge's carriers at 300 K", "program": "The DFT code and BoltzTraP2 26.3.1"}, "notes": ["A carrier's mass is the harmonic mean over directions.", "The distance to the next band is the least at one k-point, among the states within 0.1 eV of the edge.", "A density-of-states mass gives the effective density of states at 300 K, and can lie under the conductivity mass where a band isn't parabolic.", "The remaining notes are on the crystal's structure and ground state.", "The gap of a halide in r²SCAN+rVV10 is typically 25 to 35% too narrow, by our tests."], "caution": "Some of these results are doubtful; see the notes after them.", "structure": {"cell": {"a": 11.453, "b": 6.076, "c": 11.592, "beta": 102.28}, "sites": [["Rb", "4e", 0, 0.1158, 0.25], ["P", "4c", 0.25, 0.25, 0], ["Cl", "8f", 0.0831, 0.3748, 0.8955], ["Cl", "8f", 0.1583, 0.0393, 0.54], ["Cl", "8f", 0.2136, 0.4129, 0.1545]], "relaxed_in": "r²SCAN+rVV10", "starting_structure": "a guess, made by putting other elements into another crystal's structure, and relaxing or resizing it with learned potentials"}, "values": {"electron_mass_mₑ": 3.4, "electron_masses_by_direction_mₑ": {"at 11° from the normal to the bc plane": 1.9, "at 11° from c": 5.2, "along b": 5.7}, "electron_density_of_states_mass_mₑ": 2.9, "effective_density_of_conduction_states_at_300_K_per_cm3": 1.2e+20, "conduction_bottom_at": "Γ", "distance_to_the_next_conduction_band_eV": 0.0, "hole_mass_mₑ": 4.1, "hole_masses_by_direction_mₑ": {"at 16° from the normal to the ab plane": 2.2, "at 16° from a": 6.8, "along b": 7.5}, "hole_density_of_states_mass_mₑ": 4.3, "effective_density_of_valence_states_at_300_K_per_cm3": 2.3e+20, "valence_top_at": "Γ", "distance_to_the_next_valence_band_eV": 0.02}, "ground_state": {"method": "r²SCAN+rVV10", "program": "dft", "energy_above_hull_meV_per_atom": 0, "magnetic_order": "none"}, "notes_on_the_results": {"on_the_method": {"known_error": "We have no test on bands as narrow as its electrons' and holes', whose masses depend strongly on the functional, and whose real carriers often hop as small polarons."}}, "run_times": {"this_property": ["r²SCAN+rVV10 single point with band energies, 5 runs (16 atoms, 24 k-points): from 8 s (bands at 44 k-points) to 28 s (bands at 320 k-points) on 16 vCPUs (Intel Xeon), summing to 1.7 min.", "BoltzTraP2, band interpolation and Boltzmann transport (16 atoms, 10 bands, 560 irreducible k-points): 6 s on 4 vCPUs (Intel Xeon).", "Together these used 27 vCPU-minutes."]}}